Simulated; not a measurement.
{"property": "how strain changes a point defect's energies", "host": "α-Al2O3", "formula": "Al2O3", "defect": "Si on a site of Al paired with a vacancy of O", "symbol": "Si_Al–v_O", "method": "Plane-wave PAW DFT, in a supercell of 190 sites with one k-point away from Γ, Gaussian smearing of 0.01 eV and no symmetry, at 0 K and without vibrations, dispersion or spin–orbit coupling. Each charge starts from its own lowest site, structure and spin, which a search of many sites, rebonded shapes and random moves had found in r²SCAN and HSE06, without strain and with an older build. HSE06 relaxed the atoms to 0.005 eV/Å without strain, and to 0.01 at each strain of the series. DD-r²SCAN and r²SCAN each moved the atoms again, without strain. Each method has its own lattice and elastic constants, and its cutoff's middle is 510 eV in HSE06, 570 eV in DD-r²SCAN and 570 eV in r²SCAN. DD-r²SCAN is a dielectric-dependent global hybrid on r²SCAN, whose 32.2% of exact exchange is the inverse of r²SCAN's optical permittivity. G₀W₀ gives only the slope of the host's gap, on r²SCAN's orbitals and lattice and among 4×4×4 k-points. Each relaxed cell was searched for lower electronic states, with an open shell's net spin held. A strained one starts from the unstrained structure and magnetic order, so another form may come lower under strain. Dipoles come from the stress less the perfect supercell's, averaged over the defect's own symmetry. Charged formation energies have Kumagai and Oba's correction, with r²SCAN's static permittivity and its slope in the strain. Their dipoles take the band edge's own slope, in place of the program's estimated offset.", "known_error": "Against measurements, and as a share of their mean size, HSE06 missed the volumes of 12 dopants in Si, Ge, GaAs and diamond by 20% on average, the pressure shifts of 16 levels in Si, Ge, GaAs and InP by 19%, and the traceless dipoles of 6 defects in Si and diamond by 26%, with every clear sign right. Most of those levels' shifts are largely the band's own. No other host was checked, and so no oxide or nitride.", "definitions": "Strain and stress are positive in tension. The conventional cell's a lies along x and its b in the plane of x and y, and tensors are listed as xx, yy, zz, yz, xz and xy. The elastic dipole is minus the formation energy's slope in the strain, with the atoms' chemical potentials fixed. The relaxation volume is that energy's slope in the pressure, where 1 Å³ is 6.24 meV/GPa. It's the crystal's change of volume at a fixed number of sites. An atom's listed neighbours are only its nearest, and may leave out bonds that are over about a tenth longer. So these volumes and the series leave out the new site that a vacancy's atom may take elsewhere, which its formation volume and enthalpy would include. A charged defect's values depend on where its electrons go, and have the Fermi level tied to the valence band's top unless they name the conduction band. Where a strain splits either edge, dipoles and slopes take its mean, while the series takes the highest valence state and the lowest conduction one. Under biaxial strain the crystal is a film on the named plane with a free face, and under uniaxial stress a bar along the named direction with free sides, both by linear elasticity. Slopes are for the printed orientation under each equivalent plane or direction. The series takes at each sign the one that lowers the energy most, as if the defect could turn. Each charge is oriented and turned by itself, so the difference of two charges' printed slopes needn't be a level's. The values hold only for the printed form and its copies under the host's symmetry. Any form on an unlike site or along an unlike bond wasn't strained, though it can lie close in energy and have slopes of the other sign.", "notes": ["By the search it can also take the charge -3, +2 and +3, at which it wasn't strained.", "All the methods share a supercell and k-point that needn't have the host's symmetry. Where an unpaired electron has nearly equal orbitals to choose from, that can pick one or turn the dipole."], "host_crystal": {"space_group": "R-3c", "a_b_c_Å": {"HSE06": [4.753, 4.753, 12.98], "DD-r²SCAN": [4.719, 4.719, 12.89], "r²SCAN": [4.759, 4.759, 12.996]}, "volume_per_atom_Å3": {"HSE06": 8.46, "DD-r²SCAN": 8.29, "r²SCAN": 8.5}, "bulk_modulus_GPa": {"HSE06": 258, "DD-r²SCAN": 277, "r²SCAN": 255}, "elastic_constants_in_HSE06_GPa": {"C11": 500, "C12": 166, "C13": 121, "C14": 21, "C24": -21, "C33": 503, "C44": 150, "C56": 21, "C66": 167}, "band_gap_eV": {"HSE06": 8.17, "DD-r²SCAN": 10.51, "r²SCAN": 7.15}, "gap_under_pressure_meV_per_GPa": {"HSE06": 51.3, "DD-r²SCAN": 50.2, "r²SCAN": 49.6, "G₀W₀": 56.8}, "dipole_to_add_per_unit_charge_for_the_conduction_band_in_HSE06_eV": [17.6, 17.6, 5.3, 0.0, 0.0, 0.0]}, "states": [{"charge": 1, "net_spin_μB": 0, "structure_in_HSE06": {"point_group_within_0.1_Å": "1", "in_words": "One Si has 5 O at 1.79 to 2.01 Å, and lies on a site of Al, which in the perfect crystal has 6 neighbours at a mean 1.91 Å. A site of O, which in the perfect crystal has 4 neighbours at a mean 1.91 Å, is empty, with 1 Si at 1.73 Å and 3 Al at 1.86 to 2.05 Å from its middle.", "nearest_atoms_Å": ["Si -0.44 0.63 -0.40", "O -2.06 0.65 0.36", "O 0.22 2.12 0.36", "Al -0.51 -1.99 1.25", "O -1.19 -0.51 -1.73", "O 0.95 0.73 -1.74", "Al 1.92 -0.62 -0.94", "O -1.19 1.94 -1.72", "Al 1.96 -0.62 1.78"]}, "Bader_charges_and_volumes_in_HSE06": "Si +1.93 e and 10.4 Å³; the perfect host's Al +2.59 e and 3.1 Å³; the perfect host's O -1.72 e and 12.0 Å³", "elastic_dipole_eV": {"HSE06": [-6.3, -9.6, 1.1, 0.5, 0.2, 0.4], "DD-r²SCAN": [-6.7, -10.3, 0.8, 0.5, 0.2, 0.4], "r²SCAN": [-5.9, -9.2, 1.6, 0.4, 0.1, 0.5]}, "relaxation_volume_Å3": {"HSE06": -2.9, "DD-r²SCAN": -3.0, "r²SCAN": -2.7}, "relaxation_volume_with_the_Fermi_level_at_the_conduction_band_Å3": {"HSE06": 5.3, "DD-r²SCAN": 5.0, "r²SCAN": 5.2}, "slopes_of_the_formation_energy": {"meV_per_%_of_biaxial_strain": {"(0 0 1)": {"HSE06": 164, "DD-r²SCAN": 174, "r²SCAN": 160}}, "meV_per_%_of_strain_under_uniaxial_stress": {"[1 0 0]": {"HSE06": 37, "DD-r²SCAN": 39, "r²SCAN": 36}, "[0 1 0]": {"HSE06": 73, "DD-r²SCAN": 77, "r²SCAN": 72}, "[1 1 0]": {"HSE06": 63, "DD-r²SCAN": 68, "r²SCAN": 62}}}}, {"charge": -1, "net_spin_μB": 0, "structure_in_HSE06": {"point_group_within_0.1_Å": "1", "in_words": "One Si lies between the sites, with 2 O at 1.83 to 1.85 Å and 2 Al at 2.34 to 2.45 Å. A site of Al, which in the perfect crystal has 6 neighbours at a mean 1.91 Å, is empty, with 4 O at 1.79 to 2.08 Å and 1 O at 2.29 Å from its middle. A site of O, which in the perfect crystal has 4 neighbours at a mean 1.91 Å, is empty, with 3 Al at 2.00 to 2.02 Å from its middle. The host's other largest moves are O by 0.34 Å.", "nearest_atoms_Å": ["Si 0.23 0.17 0.00", "O 1.89 -0.53 -0.46", "O 1.03 0.59 1.59", "O -0.42 -2.37 -0.47", "Al -2.06 0.62 -1.76", "Al 0.47 2.09 -1.30", "Al -2.00 0.40 0.99", "O 1.09 -2.07 1.86", "O -1.27 -0.81 2.04"]}, "Bader_charges_and_volumes_in_HSE06": "Si +0.25 e and 15.4 Å³", "elastic_dipole_eV": {"HSE06": [12.6, 15.3, 8.1, -5.3, -2.8, 10.8], "DD-r²SCAN": [13.3, 16.1, 8.5, -5.6, -3.1, 11.6], "r²SCAN": [12.5, 15.0, 7.8, -5.3, -2.9, 10.9]}, "relaxation_volume_Å3": {"HSE06": 7.4, "DD-r²SCAN": 7.2, "r²SCAN": 7.3}, "relaxation_volume_with_the_Fermi_level_at_the_conduction_band_Å3": {"HSE06": -0.8, "DD-r²SCAN": -0.8, "r²SCAN": -0.6}, "slopes_of_the_formation_energy": {"meV_per_%_of_biaxial_strain": {"(0 0 1)": {"HSE06": -241, "DD-r²SCAN": -253, "r²SCAN": -239}}, "meV_per_%_of_strain_under_uniaxial_stress": {"[1 0 0]": {"HSE06": -77, "DD-r²SCAN": -82, "r²SCAN": -78}, "[0 1 0]": {"HSE06": 38, "DD-r²SCAN": 42, "r²SCAN": 39}, "[1 1 0]": {"HSE06": -215, "DD-r²SCAN": -228, "r²SCAN": -214}}}}, {"charge": -2, "net_spin_μB": 1, "structure_in_HSE06": {"point_group_within_0.04_Å": "1", "in_words": "One Si has 1 O at 1.90 Å and 2 Al at 2.29 to 2.33 Å, and lies 0.81 Å from a site of O, which in the perfect crystal has 4 neighbours at a mean 1.91 Å. A site of Al, which in the perfect crystal has 6 neighbours at a mean 1.91 Å, is empty, with 1 Si at 1.13 Å, 1 O at 1.88 Å, 3 O at 2.05 to 2.09 Å and 1 O at 2.29 Å from its middle. The host's other largest moves are O by 0.33 Å. The largest moments, in μB, are 0.51 on Si.", "nearest_atoms_Å": ["Si -0.16 0.49 -0.23", "O 0.78 0.85 1.38", "O -0.64 -2.16 -0.65", "O 2.01 -0.31 -0.67", "O 0.91 -1.80 1.67", "Al 0.30 2.35 -1.49", "O -1.47 -0.53 1.82", "Al -2.24 0.73 0.81"]}, "Bader_charges_and_volumes_in_HSE06": "Si -0.52 e and 18.2 Å³", "elastic_dipole_eV": {"HSE06": [30.9, 26.0, 5.9, -3.6, -6.3, 7.0], "DD-r²SCAN": [32.6, 27.1, 6.3, -3.7, -6.9, 7.6], "r²SCAN": [30.6, 25.6, 5.4, -3.5, -6.4, 7.1]}, "relaxation_volume_Å3": {"HSE06": 12.7, "DD-r²SCAN": 12.4, "r²SCAN": 12.6}, "relaxation_volume_with_the_Fermi_level_at_the_conduction_band_Å3": {"HSE06": -3.7, "DD-r²SCAN": -3.7, "r²SCAN": -3.3}, "slopes_of_the_formation_energy": {"meV_per_%_of_biaxial_strain": {"(0 0 1)": {"HSE06": -540, "DD-r²SCAN": -567, "r²SCAN": -537}}, "meV_per_%_of_strain_under_uniaxial_stress": {"[1 0 0]": {"HSE06": -228, "DD-r²SCAN": -243, "r²SCAN": -228}, "[0 1 0]": {"HSE06": -81, "DD-r²SCAN": -83, "r²SCAN": -80}, "[1 1 0]": {"HSE06": -259, "DD-r²SCAN": -275, "r²SCAN": -260}}}}], "levels": [{"transition": "(+1/-1)", "above_the_valence_band_eV": {"HSE06": 6.31, "DD-r²SCAN": 7.6, "r²SCAN": 5.51}, "growth_of_its_distance_from_the_valence_band_meV_per_GPa": {"HSE06": 32, "DD-r²SCAN": 32, "r²SCAN": 31}, "growth_of_its_distance_from_the_conduction_band_meV_per_GPa": {"HSE06": 19, "DD-r²SCAN": 18, "r²SCAN": 18}}, {"transition": "(-1/-2)", "above_the_valence_band_eV": {"HSE06": 6.91, "DD-r²SCAN": 8.11, "r²SCAN": 6.02}, "growth_of_its_distance_from_the_valence_band_meV_per_GPa": {"HSE06": 33, "DD-r²SCAN": 32, "r²SCAN": 33}, "growth_of_its_distance_from_the_conduction_band_meV_per_GPa": {"HSE06": 18, "DD-r²SCAN": 18, "r²SCAN": 17}}], "agreement_of_the_methods": "Each of the defect's volumes and slopes has 3 methods. Of the 22 that aren't close to zero, they agree on every sign, and their range is a median 6% of the largest size. They agree on the order of the charges' volumes.", "series_in_HSE06": {"hydrostatic_pressure": {"volume_change_%": [-1.5, 0.0, 1.5], "pressure_GPa": [3.99, 0.0, -3.74], "band_gap_eV": [8.369, 8.17, 7.973], "charge_+1": {"change_in_formation_energy_meV": [-75, 0, 65], "the_same_at_the_conduction_band_meV": [124, 0, -132], "mean_distance_from_Si_to_its_4_nearest_O_Å": [1.846, 1.857, 1.867], "mean_distance_from_an_empty_site_of_O_to_its_neighbours_Å": [1.894, 1.91, 1.927]}, "charge_-1": {"change_in_formation_energy_meV": [171, 0, -184], "mean_distance_from_Si_to_its_2_nearest_O_Å": [1.838, 1.842, 1.845], "mean_distance_from_an_empty_site_of_O_to_its_neighbours_less_any_that_has_left_its_site_Å": [1.998, 2.014, 2.03]}, "charge_-2": {"change_in_formation_energy_meV": [297, 0, -311], "mean_distance_from_Si_to_its_1_nearest_O_Å": [1.898, 1.898, 1.897]}, "(+1/-1)_above_the_valence_band_eV": [6.438, 6.315, 6.19], "(-1/-2)_above_the_valence_band_eV": [7.04, 6.914, 6.788]}, "biaxial_strain_on_(0 0 1)": {"strain_%": [-2.0, -1.0, 0.0, 1.0, 2.0], "stress_GPa": [-13.01, -6.29, 0.0, 5.88, 11.37], "volume_change_per_unit_strain": 1.52, "band_gap_eV": [8.594, 8.408, 8.17, 7.843, 7.519], "rise_of_the_valence_top_beyond_its_mean_slope_meV": [222, 88, 0, -2, -6], "charge_+1": {"change_in_formation_energy_meV": [-135, -84, 0, 155, 292], "the_same_at_the_conduction_band_meV": [289, 154, 0, -172, -359], "mean_distance_from_Si_to_its_4_nearest_O_Å": [1.835, 1.845, 1.857, 1.868, 1.88], "mean_distance_from_an_empty_site_of_O_to_its_neighbours_Å": [1.876, 1.893, 1.91, 1.929, 1.947]}, "charge_-1": {"change_in_formation_energy_meV": [166, 131, 0, -257, -546], "mean_distance_from_Si_to_its_2_nearest_O_Å": [1.846, 1.841, 1.842, 1.844, 1.848], "mean_distance_from_an_empty_site_of_O_to_its_neighbours_less_any_that_has_left_its_site_Å": [1.974, 1.994, 2.014, 2.034, 2.053]}, "charge_-2": {"change_in_formation_energy_meV": [566, 348, 0, -548, -1117], "mean_distance_from_Si_to_its_1_nearest_O_Å": [1.919, 1.905, 1.898, 1.892, 1.886]}, "(+1/-1)_above_the_valence_band_eV": [6.465, 6.422, 6.315, 6.108, 5.896], "(-1/-2)_above_the_valence_band_eV": [7.314, 7.131, 6.914, 6.623, 6.343]}, "uniaxial_stress_along_[1 0 0]_unless_another_is_named": {"strain_%": [-1.0, 0.0, 1.0], "stress_GPa": [-4.3, 0.0, 4.23], "volume_change_per_unit_strain": 0.53, "band_gap_eV": [8.242, 8.17, 8.053], "rise_of_the_valence_top_beyond_its_mean_slope_meV": [40, 0, 0], "charge_+1": {"direction": ["[0 1 0]", null, "[1 0 0]"], "change_in_formation_energy_meV": [-34, 0, 32], "the_same_at_the_conduction_band_meV": [38, 0, -85], "mean_distance_from_Si_to_its_4_nearest_O_Å": [1.858, 1.857, 1.862], "mean_distance_from_an_empty_site_of_O_to_its_neighbours_Å": [1.906, 1.91, 1.918]}, "charge_-1": {"direction": ["[0 1 0]", null, "[1 1 0]"], "change_in_formation_energy_meV": [-83, 0, -224], "mean_distance_from_Si_to_its_2_nearest_O_Å": [1.841, 1.842, 1.835], "mean_distance_from_an_empty_site_of_O_to_its_neighbours_less_any_that_has_left_its_site_Å": [2.011, 2.014, 2.021]}, "charge_-2": {"direction": ["[0 1 0]", null, "[1 1 0]"], "change_in_formation_energy_meV": [-3, 0, -266], "mean_distance_from_Si_to_its_1_nearest_O_Å": [1.899, 1.898, 1.893]}, "(+1/-1)_above_the_valence_band_eV": [6.29, 6.315, 6.187], "(-1/-2)_above_the_valence_band_eV": [6.994, 6.914, 6.872]}}, "run_times": ["HSE06 relaxation and search for lower states of the perfect supercell, in the DFT code (190 atoms): 35 s on one H200.", "HSE06 relaxation and search for lower states, in the DFT code, 3 runs (189 atoms): 34 to 38 s each on one H100.", "HSE06 relaxations and searches for lower states under strain of the perfect supercell, in the DFT code (190 atoms): 43 s on one H100.", "HSE06 relaxations and searches for lower states under strain of the perfect supercell, in the DFT code, 4 runs (190 atoms): 38 to 74 s each on one H200.", "HSE06 relaxations and searches for lower states under strain, in the DFT code, 3 runs (189 atoms): 143 to 195 s each on one H100.", "DD-r²SCAN relaxation and search for lower states of the perfect supercell, in the DFT code (190 atoms): 36 s on one H200.", "DD-r²SCAN relaxation and search for lower states, in the DFT code, 3 runs (189 atoms): 39 to 58 s each on one H100.", "r²SCAN relaxation and search for lower states of the perfect supercell, in the DFT code (190 atoms): 118 s on 8 vCPUs (AMD EPYC).", "r²SCAN relaxation and search for lower states, in the DFT code, 3 runs (189 atoms): 128 to 264 s each on 8 vCPUs (Intel Xeon)."]}